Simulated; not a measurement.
{"material": "P6₃/mmc LaSeF(0001) on R-3m Bi₂GeTe₄(0001)", "family": "junctions of semiconductors and insulators", "design": {"substrate": "Bi2GeTe4", "film": "LaSeF", "fit": 1}, "method": "One abrupt interface between two stoichiometric slabs in vacuum, at 0 K, with the film strained to the substrate. Indices are on the axes of each space group's standard setting. Each crystal was relaxed beforehand in r²SCAN+rVV10 in VASP. The learned potential PET-MAD ranked its faces and endings, and with D3 chose the arrangement, and but for magnetic metals and some other magnets set the film's thinning and inner displacements and each slab's far face, which DFT holds as they are. r²SCAN+rVV10 in our DFT code (PAW, 480 eV, dipole correction) relaxed up to 6 Å on each side of the interface, and the same atoms of each slab alone, for up to three pairs of endings. The values are those of the pair with the highest work of separation less the cost of its two cuts, which is the potential's less what the bare slabs gain in DFT. Band edges are those of the unstrained bulk crystals in HSE06, plus any spin–orbit shift, lined up by the atoms' potentials in each slab's middle, and followed to the interface along any field there. The spin–orbit shifts of Bi₂GeTe₄ are HSE06's own, on that build. They're how far the whole zone's edges move, against the mean potential, when the coupling is turned on. The spin–orbit shifts of LaSeF are from r²SCAN in VASP.", "check_against_measurements": {"summary": "The valence offsets were compared with published measurements on 103 pairs, whatever face was measured, and the conduction offsets on 40, many of them derived from measured gaps. They were 0.91 and 0.93 eV off (root mean square). Half of the valence offsets were within 0.38 eV, but 19 missed by over 1 eV, and the worst by 3.9 eV. Sorted afterwards, those with a face that is said to be made neutral by a partly filled plane, or with a warning of a field, did no better than predicting no change, and those with a gap of over 6 eV were about 1.2 eV off. The work and the dipole are unchecked. About a fifth of the library was added after this comparison: most of its magnets, ordered alloys and semimetals, every crystal of over 24 atoms, and those with Pr, Nd or a noble gas.", "properties": {"valence offset": {"bar": "missed, with a mean error in a change of 0.92 eV, against a bar of 0.35 and 1.76 for predicting no change", "least_change_taken_as_resolved": "0.95 eV"}, "conduction offset": {"bar": "missed, with a mean error in a change of 0.70 eV, against a bar of 0.35 and 1.42 for predicting no change", "least_change_taken_as_resolved": "0.95 eV"}}}, "known_limit": "Our DFT code often warns that a k-mesh, which is shifted off Γ, lacks the crystal's symmetry. For 107 bulk crystals with that warning, the HSE06 gaps were within 0.1 eV of VASP's. Its effect on the slabs is untested.", "warnings": ["Nothing tests how far the two crystals would react in time, or whether this interface could be grown. Other faces, endings or oxygen contents can give very different values."], "caution": "Some of these results are doubtful; see the notes after them.", "substrate": {"formula": "Bi2GeTe4", "space_group": "R-3m", "lattice_lengths_A": [4.333, 4.333, 42.277], "face": "(0001)", "cells_in_the_ending": 1, "outer_planes_before_relaxing": "Te, Bi at 1.7 Å", "on_the_relaxed_bare_face": "each element's outermost atom lies at a depth of 0.0 Å for Te, 1.7 Å for Bi and 5.5 Å for Ge", "hse06_gap_eV": 0.11, "r2scan_rvv10_gap_without_spin_orbit_coupling_eV": 0.88, "spin_orbit_coupling_included": true, "bare_ionisation_energy_eV": 5.15, "bare_electron_affinity_eV": 5.04}, "film": {"formula": "LaSeF", "space_group": "P6_3/mmc", "lattice_lengths_A": [4.205, 4.205, 8.193], "face": "(0001)", "cells_in_the_ending": 2, "outer_planes_before_relaxing": "Se, La₂F₂ at 2.0 Å", "on_the_relaxed_bare_face": "each element's outermost atom lies at a depth of 0.0 Å for Se, 1.2 Å for F and 1.6 Å for La", "note": "The lattice lengths are the unstrained crystal's, and the bare levels the strained film's.", "hse06_gap_eV": 2.45, "r2scan_rvv10_gap_without_spin_orbit_coupling_eV": 2.08, "spin_orbit_coupling_included": true, "bare_ionisation_energy_eV": 6.87, "bare_electron_affinity_eV": 4.42}, "fit": "2 cells of LaSeF(0001) on 2 of Bi₂GeTe₄(0001), with [2-1-10] along [1-210], in 32.5 Å² and 58 atoms; the film is strained by +3.0% and +3.0% in the plane and −2.5% along its normal", "values": {"valence_offset_eV": -1.47, "conduction_offset_eV": 0.86, "work_of_separation_J_per_m2": 0.27, "shortest_distance_across_A": 3.38, "interface_dipole_eV": 0.24, "alignment": "straddling (type I), with the lower conduction edge in Bi₂GeTe₄ and the higher valence edge in Bi₂GeTe₄"}, "standard_errors": {"work_of_separation_J_per_m2": 0.01, "valence_offset_eV": 1.1, "conduction_offset_eV": 1.1, "interface_dipole_eV": 0.09, "shortest_distance_across_A": 0.09}, "definitions": {"valence_offset_eV": "The film's valence edge less the substrate's.", "conduction_offset_eV": "The film's conduction edge less the substrate's.", "work_of_separation_J_per_m2": "The energy to part the interface into two relaxed slabs, with the film still strained.", "shortest_distance_across_A": "The shortest distance between an atom of the substrate and one of the film.", "interface_dipole_eV": "How far joining raises the film's levels against the substrate's, from where a common vacuum level puts them.", "standard_errors": "Rough allowances for tied endings, a field in a slab, charge in r²SCAN's bands or a semimetal's gap on the k-mesh. They aren't statistical, and leave out the method's own error."}, "search": ["the learned potential PET-MAD, with D3's dispersion, relaxed 32 placings of 2 pairs of endings, and has a work of separation of 0.32 J/m² for this one", "Bi₂GeTe₄ ends, before relaxing and in one cell of its face, in Te, Bi at 1.7 Å", "LaSeF(0001) is made neutral by a partly filled outer plane, and ends, before relaxing and in 2 cells of its face, in Se, La₂F₂ at 2.0 Å"], "other_endings": null, "bonding": "shortest distance across 3.38 Å (Se–Te, the film's atom first); contacts within 1.17 times their covalent radii and 0.7 Å of both atoms' shortest: La–Te 6.2 per nm² at 3.86–3.98 Å", "structure": {"cell_A": [[4.333, 0.0, 0.0], [0.0, 7.504, 0.0], [0.0, 0.0, 60.48]], "symbols": "Te Bi Te Ge Te Bi Te Te Bi Te Ge Te Bi Te Te Bi Te Ge Te Bi Te Te Bi Te Ge Te Bi Te Se La F La F Se Se La F La F Se Se La F La F Se Se La F La F Se Se La F La F Se", "substrate_atoms": 28, "positions_from_the_learned_potential_A": [[2.17, 1.25, 6.86], [2.17, 3.75, 8.6], [0.0, 2.5, 10.71], [2.17, 1.25, 12.35], [2.17, 3.75, 14.0], [0.0, 2.5, 16.09], [2.17, 1.25, 17.83], [2.17, 3.75, 20.95], [-0.0, 2.5, 22.7], [2.17, 1.25, 24.79], [0.0, 0.0, 26.44], [4.33, 2.55, 28.05], [2.16, 1.27, 30.15], [4.33, 0.09, 31.86], [0.0, 5.0, 6.86], [0.01, 0.0, 8.6], [2.17, 6.26, 10.71], [-0.0, 5.0, 12.35], [-0.0, 7.5, 14.0], [2.17, 6.25, 16.09], [0.0, 5.0, 17.83], [4.33, 7.5, 20.95], [2.17, 6.25, 22.7], [-0.0, 5.0, 24.79], [2.17, 3.75, 26.44], [2.17, 6.19, 28.11], [4.33, 4.98, 30.19], [2.17, 3.66, 31.95], [4.32, 2.36, 53.62], [2.15, 3.56, 52.07], [4.33, 5.34, 52.37], [4.32, 0.09, 51.68], [2.15, 1.06, 51.79], [4.31, 2.52, 49.81], [2.15, 6.13, 49.87], [4.31, 4.96, 47.84], [2.15, 3.71, 47.84], [2.15, 1.21, 47.84], [4.31, 7.46, 47.84], [4.31, 2.46, 45.84], [2.15, 6.21, 45.84], [2.15, 3.71, 43.84], [4.31, 4.96, 43.84], [4.31, 7.46, 43.84], [2.15, 1.21, 43.84], [4.31, 2.46, 41.84], [2.15, 6.21, 41.84], [4.31, 4.96, 39.85], [2.15, 3.71, 39.85], [2.15, 1.21, 39.85], [4.31, 7.46, 39.85], [4.31, 2.39, 37.81], [2.15, 6.27, 37.86], [2.16, 3.82, 35.96], [4.32, 4.79, 35.83], [4.33, 7.39, 35.71], [2.13, 1.52, 35.4], [2.16, 6.18, 34.17]], "relaxed_positions_A": [[2.17, 1.25, 6.86], [2.17, 3.75, 8.6], [0.0, 2.5, 10.71], [2.17, 1.25, 12.35], [2.17, 3.75, 14.0], [0.0, 2.5, 16.09], [2.17, 1.25, 17.83], [2.17, 3.75, 20.95], [0.0, 2.5, 22.7], [2.17, 1.25, 24.79], [0.0, 0.0, 26.44], [4.33, 2.54, 28.05], [2.16, 1.28, 30.15], [4.33, 0.09, 31.87], [0.0, 5.0, 6.86], [0.01, 0.0, 8.6], [2.17, 6.26, 10.71], [0.0, 5.0, 12.35], [0.0, 7.5, 14.0], [2.17, 6.25, 16.09], [0.0, 5.0, 17.83], [4.33, 7.5, 20.95], [2.17, 6.25, 22.7], [0.0, 5.0, 24.79], [2.17, 3.75, 26.44], [2.17, 6.2, 28.13], [4.33, 5.0, 30.22], [2.17, 3.65, 31.97], [4.32, 2.36, 53.63], [2.15, 3.57, 52.07], [4.33, 5.34, 52.38], [4.32, 0.09, 51.69], [2.15, 1.06, 51.8], [4.31, 2.53, 49.82], [2.15, 6.14, 49.87], [4.32, 4.96, 47.84], [2.15, 3.71, 47.84], [2.15, 1.21, 47.84], [4.32, 7.46, 47.84], [4.32, 2.46, 45.85], [2.15, 6.21, 45.85], [2.15, 3.71, 43.85], [4.32, 4.96, 43.85], [4.32, 7.46, 43.85], [2.15, 1.21, 43.85], [4.32, 2.46, 41.85], [2.15, 6.21, 41.85], [4.32, 4.96, 39.85], [2.15, 3.71, 39.85], [2.15, 1.21, 39.85], [4.32, 7.46, 39.85], [4.31, 2.39, 37.82], [2.15, 6.27, 37.88], [2.15, 3.83, 35.95], [4.32, 4.79, 35.84], [4.33, 7.39, 35.73], [2.13, 1.56, 35.4], [2.16, 6.21, 34.18]], "largest_force_eV_per_A": 0.037}, "notes_on_the_results": {"warnings": ["Spin–orbit coupling may close or invert Bi₂GeTe₄'s gap, so its edges may be out by a few tenths of an eV.", "In the slab of LaSeF, the elements' potentials have shifted from the bulk's by amounts that differ by 0.59 eV, and their mean places its edges.", "LaSeF's bare levels, and so the dipole, are those of its partly filled plane, and may be far from a real surface's. So may the line-up, where the crystals hardly bond.", "The comparison with measurements had no search of the whole zone, and took every spin–orbit shift from r²SCAN, so it doesn't test how the edges of Bi₂GeTe₄ are found here.", "Another pair of endings ties with the first, in this ranking or in the potential's alone, so its values could have come first."], "why_null": "Values of other_endings that aren't known to be sound are left out."}, "run_times": ["structure search with the learned potential PET-MAD and D3 (58 atoms): 127 s on 16 vCPUs (AMD EPYC).", "r²SCAN+rVV10 potentials and edges of a bulk crystal in our DFT code, 2 runs (6 to 7 atoms): 6 to 7 s each on 16 vCPUs (AMD EPYC).", "HSE06 band edges of a bulk crystal in our DFT code, 2 runs (6 to 7 atoms): 10 to 14 s each on 16 vCPUs (AMD EPYC).", "r²SCAN+rVV10 relaxation of a slab in our DFT code, 5 runs (28 to 58 atoms): 40 to 133 s each on 16 vCPUs (AMD EPYC, Intel Xeon).", "r²SCAN+rVV10 single point of a slab in our DFT code, 5 runs (28 to 58 atoms): 22 to 114 s each on 16 vCPUs (AMD EPYC, Intel Xeon).", "HSE06 band edges of Bi₂GeTe₄, at listed points and over the zone, in our DFT code (7 atoms): 21 s on 16 vCPUs (Intel Xeon).", "HSE06 band edges of Bi₂GeTe₄ over the zone, without and with spin–orbit coupling, each started from r²SCAN, in our DFT code (7 atoms): 93 s on 16 vCPUs (Intel Xeon).", "HSE06 band edges of LaSeF, at listed points and over the zone, in our DFT code (6 atoms): 18 s on 16 vCPUs (Intel Xeon)."]}